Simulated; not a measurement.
{"property": "local vibrational modes of a defect", "host": "zinc-blende ZnSe", "formula": "ZnSe", "defect": "N on a site of Se", "symbol": "N_Se", "charge": "-1", "space_group_of_the_host": "F-43m", "series": ["Local modes of an atom on a site of Se in zinc-blende ZnSe", "Local modes of N_Se in zinc-blende ZnSe, by charge", "Local modes of N_Se(-1) across hosts"], "method": "Every value is calculated by DFT, and not measured, in the plane-wave PAW program VASP 6.6.1, and is in the meta-GGA r²SCAN unless it's under another method's name. The cell has 64 sites, on the lattice of r²SCAN in our DFT code, with a shifted 2×2×2 k-mesh, a cutoff of 500 eV and the PAW files N_GW_new, Se_GW and Zn_GW. Its charge has a uniform background, and its forces no correction for that. Each run began with a rough one in PBEsol, from neutral atoms, whose mismatch in charge can set off a BRMIX warning there. The form and spin that it starts from were the lowest at this charge in HSE06, in a search of many sites, shapes and spins in our DFT code, on an earlier build, in which this charge is stable for some Fermi levels. That leaves out states whose carrier spreads into the host's bands. Such a search misses a lower form in about 4% of cases. r²SCAN relaxed that start, and moved the light atom (N#1) by ±0.02 Å along three axes. The other force constants began as the perfect supercell's in r²SCAN, with guessed springs for new bonds. Those that a local mode needs were then calculated, by further moves along it, until at least 95% of it lay along calculated moves. That analysis is by our own code. To compare methods, r²SCAN, the screened hybrid HSE06 and the GGAs PBEsol and RPBE were each set to relax the defect in a cell of 64 sites with one k-point, and to move it there along the highest of those modes, up to three (only the highest of a degenerate set), allowing for a small change in their shape. All keep that one lattice. Each method's own would change its values. There is no dispersion term, spin–orbit coupling, temperature or zero-point expansion of the lattice.", "lab_check": "For modes of heavier atoms, r²SCAN passed a check against 45 measured lines in semiconductors, with none in an oxide. It found no mode for one. Its harmonic values of the rest were 2.0% off on average and 9% at worst, and its changes between defects in one host were 8% off, with the right sign in 269 of the 270 that were over 3%. HSE06 was about 2% off, and PBEsol and RPBE 3 to 4% too low. Over both H and heavier atoms, 45 isotope shifts were 4.6% off. Most of the measured lines were read in abstracts, reviews and tables, and no mode in a gap of the host's bands was among them.", "known_error": "No larger cell was tried in this host. In silicon, a cell of this size with this k-mesh mostly gave wavenumbers up to 3% lower than one of 216 sites, and another structure for H beside Pt or Ag. Harder PAW files at 950 eV changed 115 defects' modes by 0.5% on average and 7% at most. Moving every atom changed three defects' by at most 0.2%. A mode near a band's edge can count as local in one cell and not in another, and one can be missed if it's weakly localised, above all in a gap, or if it lies mostly on a displaced neighbour. Under 1,000 cm⁻¹ HSE06's values, which come from its forces, are now and then rough. ", "definitions": "A local mode here lies outside the perfect crystal's phonon bands (over 1% above their top, or in a gap and 2.5% clear of them), and has at least 30% of its kinetic energy on the light atoms and their neighbours. The defect's other atoms may have modes of their own, which are given apart, and only where they were calculated and lie over 2% above the bands. The point group is that of the atoms within about 3 Å of the defect, to 0.05 Å. Modes that it makes degenerate are given as one, at their mean, since the cell's shape and its k-points can split them, and can lower the point group too. Wavenumbers are harmonic unless they're called anharmonic, and are for each element's commonest isotope. Whether a mode shows in infrared absorption or Raman scattering isn't calculated. A light atom's force constants and own wavenumbers are with every other atom held, along its three principal axes, and aren't lines of a spectrum. Its quartiles are those of the wavenumbers among which its kinetic energy along that axis is shared once all atoms move. Inside the host's bands these are rough, since they rest mostly on the perfect crystal's force constants, and are no sharp lines. A small v is a vacancy.", "structure_in_r²SCAN": {"shape": "One N lies on a 4-fold site of Se, with 4 Zn at 1.97 Å.", "point_group": "Td", "atoms_Å": {"N#1": "0.000 0.000 0.000", "Zn#2": "-1.137 -1.137 -1.136", "Zn#3": "1.136 -1.137 1.136", "Zn#4": "-1.137 1.136 1.136", "Zn#5": "1.136 1.136 -1.137"}, "largest_force_left_eV/Å": 0.006}, "electrons_in_r²SCAN": {"net_spin_μB": 0, "least_gap_within_one_spin_at_the_k_point_eV": 2.75, "energies_of_other_net_spins_above_it_unrelaxed_with_64_sites_and_one_k_point_eV": {"2 μB": 2.65}}, "top_of_the_host's_phonon_bands_in_r²SCAN": "248 cm⁻¹, from the force constants of a perfect cell of 216 sites. Those lack the long-range field of the longest longitudinal optical waves, which may lie higher, or in a gap. Without that field a gap among the optical bands can also close, and a mode in it then isn't listed.", "local_modes": [{"r²SCAN_wavenumber_cm⁻¹": 545, "degeneracy": 3, "split_in_this_cell_into_cm⁻¹": [545, 545, 545], "lies": "119% above the host's phonon bands", "shares_of_its_kinetic_energy": {"N#1": 0.92, "Zn#2": 0.02, "Zn#3": 0.02, "Zn#4": 0.02, "Zn#5": 0.02}, "isotopes_in_r²SCAN": [{"change": "¹⁵N in place of ¹⁴N at N#1", "wavenumber_cm⁻¹": 528, "shift_cm⁻¹": -16.9}], "by_method_with_64_sites_and_one_k_point_cm⁻¹": {"r²SCAN": 546, "HSE06": 553, "PBEsol": 525, "RPBE": 531}, "methods'_range_as_%_of_their_mean": 5.1}], "light_atoms_in_r²SCAN": [{"atom": "N#1", "neighbours_Å": {"Zn#2": 1.968, "Zn#3": 1.968, "Zn#4": 1.968, "Zn#5": 1.968}, "principal_axes": [{"axis": "0.22 -0.81 0.54", "force_constant_eV/Å²": 14.1, "own_wavenumber_cm⁻¹": 523, "quartiles_cm⁻¹": [540, 540, 540]}, {"axis": "0.81 -0.16 -0.56", "force_constant_eV/Å²": 14.1, "own_wavenumber_cm⁻¹": 523, "quartiles_cm⁻¹": [540, 540, 540]}, {"axis": "0.54 0.56 0.62", "force_constant_eV/Å²": 14.1, "own_wavenumber_cm⁻¹": 523, "quartiles_cm⁻¹": [540, 540, 540]}]}], "bonds_by_method_with_64_sites_and_one_k_point_Å": {"mean from N#1 to Zn#2, Zn#3, Zn#4 and Zn#5": {"r²SCAN": 1.968, "HSE06": 1.968, "PBEsol": 1.967, "RPBE": 1.976}}, "host_crystal": {"primitive_cell_Å": ["2.8333 -2.8333 0.0000", "-2.8333 0.0000 -2.8333", "2.8333 2.8333 0.0000"], "supercell_matrices": {"64 sites": [[-2, 0, 2], [-2, 0, -2], [-2, -4, -2]]}}, "run_times": ["r²SCAN relaxation, force constants and local modes, in VASP, in the small cell, on a 2×2×2 k-mesh (64 atoms): 3,421 s on 32 vCPUs (AMD EPYC).", "r²SCAN relaxation and displacements, in VASP, in the small cell (64 atoms): 841 s on 16 vCPUs (AMD EPYC).", "HSE06 relaxation and displacements, in VASP, in the small cell (64 atoms): 926 s on 32 vCPUs (Intel Xeon).", "PBEsol relaxation and displacements, in VASP, in the small cell (64 atoms): 526 s on 16 vCPUs (AMD EPYC).", "RPBE relaxation and displacements, in VASP, in the small cell (64 atoms): 365 s on 16 vCPUs (Intel Xeon).", "r²SCAN single point at another spin, in VASP, in the small cell (64 atoms): 131 s on 32 vCPUs (Intel Xeon)."]}